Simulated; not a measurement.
{"material": "amorphous Mg₄₉Si₄₅Ti₆ oxynitride with 29% N", "family": "silicate, aluminate and oxynitride glasses", "design": {"Al": 0, "Mg": 49, "Sr": 0, "La": 0, "Y": 0, "Sc": 0, "Ta": 0, "Ti": 6, "nitrogen": 29}, "nominal_atomic_percent": {"Mg": 21.13, "Si": 19.41, "Ti": 2.59, "O": 40.38, "N": 16.49}, "method": "One small cell of this glass, which a learned potential quenched from the melt. r²SCAN in the DFT code relaxed the atoms without spin, in a cell whose volume the potential had set, and HSE06 was run on the result. A gap lies between a cell's highest filled and lowest empty levels at Γ, so tail and defect states count. The formation energy is from the elements' crystals and O₂ and N₂ molecules, with no correction. The quench is many orders of magnitude faster than any real melt's, and the glass has no hydrogen or pores, so a deposited film may be denser or lighter. This composition may crystallise, unmix or lose nitrogen when it is really melted.", "check_against_measurements": "None of these values has been checked against measurements.", "atoms_in_the_cell": {"Mg": 18, "N": 14, "O": 33, "Si": 16, "Ti": 2}, "shows_crystalline_order": false, "formation_energy_ev_per_atom": -2.367, "r2scan_gap_ev": 3.434, "hse06_gap_ev": 4.536, "relaxation": {"converged": true, "steps": 11, "energy_change_ev": -0.162, "largest_force_left_ev_per_angstrom": 0.059}, "structure_from_the_learned_potential": {"cubic_cell_side_angstrom": 9.982, "positions_angstrom": {"Mg": [[9.561, 5.056, 8.417], [9.533, 4.499, 3.547], [7.029, 4.46, 0.718], [1.668, 9.671, 6.39], [6.38, 8.314, 1.152], [5.836, 6.422, 9.014], [1.695, 5.82, 0.102], [9.791, 9.803, 1.747], [1.7, 3.185, 8.351], [5.203, 2.739, 8.183], [3.179, 8.139, 8.358], [4.017, 7.736, 4.977], [5.823, 0.341, 2.946], [9.568, 1.086, 8.627], [1.443, 7.549, 3.129], [7.823, 9.969, 4.999], [2.37, 4.372, 2.789], [2.922, 0.74, 3.665]], "N": [[4.911, 2.052, 6.216], [3.639, 9.898, 7.372], [5.145, 4.757, 7.718], [8.992, 1.925, 0.512], [9.147, 1.009, 6.239], [2.141, 4.938, 7.379], [3.561, 2.261, 9.311], [4.358, 8.257, 1.672], [6.982, 6.112, 6.111], [7.276, 3.285, 6.55], [8.405, 8.195, 7.691], [3.646, 6.374, 9.402], [4.066, 1.086, 1.931], [6.085, 2.631, 0.31]], "O": [[6.289, 9.552, 6.597], [0.824, 3.206, 2.429], [0.089, 6.673, 9.414], [6.973, 0.221, 1.296], [9.662, 6.104, 6.554], [9.544, 3.052, 4.922], [6.041, 4.078, 4.419], [0.749, 4.057, 9.927], [1.604, 1.122, 4.972], [1.288, 5.389, 4.369], [1.215, 8.23, 7.697], [6.116, 8.356, 9.071], [6.987, 8.552, 3.162], [2.36, 6.179, 1.945], [7.772, 6.014, 3.632], [7.437, 0.695, 8.725], [8.58, 8.045, 5.051], [9.704, 3.225, 7.696], [1.478, 1.199, 8.101], [2.0, 7.906, 5.019], [8.697, 4.372, 1.689], [9.536, 7.811, 2.566], [2.884, 9.592, 9.8], [4.397, 9.716, 4.728], [3.934, 3.839, 1.663], [5.061, 6.442, 3.976], [1.964, 9.427, 2.323], [6.701, 1.499, 4.319], [7.548, 5.156, 8.629], [9.353, 0.563, 3.572], [9.743, 9.328, 9.73], [6.062, 6.187, 0.966], [3.665, 6.897, 6.763]], "Si": [[4.389, 2.464, 0.874], [6.751, 4.795, 7.222], [2.964, 0.826, 8.658], [9.887, 8.108, 8.704], [6.357, 5.678, 4.507], [6.165, 2.687, 5.298], [3.661, 5.578, 7.809], [0.029, 1.403, 4.757], [3.346, 9.576, 1.404], [7.044, 9.205, 8.056], [7.346, 1.448, 0.322], [8.869, 2.684, 6.447], [8.381, 7.093, 6.377], [4.788, 0.385, 6.225], [9.803, 3.299, 1.119], [8.239, 7.613, 3.473]], "Ti": [[4.192, 6.456, 1.359], [1.562, 6.225, 6.008]]}}, "structure_relaxed_by_dft": {"cubic_cell_side_angstrom": 9.982, "positions_angstrom": {"Mg": [[9.595, 5.058, 8.403], [9.553, 4.451, 3.522], [7.044, 4.477, 0.735], [1.547, 9.888, 6.524], [6.381, 8.29, 1.148], [5.882, 6.445, 8.999], [1.682, 5.831, 0.129], [9.384, 9.91, 1.673], [1.722, 3.195, 8.336], [5.183, 2.76, 8.185], [3.128, 8.146, 8.309], [3.989, 7.736, 4.985], [5.892, 0.367, 2.944], [9.571, 1.091, 8.647], [1.425, 7.622, 3.034], [7.809, 9.955, 5.056], [2.397, 4.353, 2.787], [2.954, 0.708, 3.688]], "N": [[4.897, 2.061, 6.221], [3.606, 9.917, 7.378], [5.171, 4.786, 7.774], [9.006, 1.94, 0.506], [9.204, 0.985, 6.251], [2.172, 4.915, 7.336], [3.574, 2.266, 9.344], [4.391, 8.236, 1.625], [6.999, 6.084, 6.12], [7.274, 3.257, 6.575], [8.389, 8.175, 7.706], [3.609, 6.378, 9.378], [4.146, 1.062, 1.936], [6.111, 2.633, 0.334]], "O": [[6.29, 9.572, 6.609], [0.847, 3.185, 2.402], [0.109, 6.686, 9.391], [7.126, 0.192, 1.3], [9.685, 6.103, 6.551], [9.476, 3.023, 4.893], [6.034, 4.071, 4.43], [0.768, 4.068, 9.909], [1.594, 1.152, 4.934], [1.295, 5.196, 4.369], [1.177, 8.335, 7.694], [6.109, 8.384, 9.082], [6.963, 8.57, 3.198], [2.362, 6.176, 1.954], [7.751, 6.012, 3.625], [7.433, 0.708, 8.723], [8.59, 8.032, 5.054], [9.71, 3.218, 7.683], [1.483, 1.218, 8.155], [1.987, 7.726, 4.936], [8.733, 4.382, 1.677], [9.473, 7.831, 2.534], [2.874, 9.597, 9.826], [4.407, 9.705, 4.758], [3.954, 3.839, 1.673], [5.059, 6.447, 4.035], [2.072, 9.411, 2.393], [6.729, 1.501, 4.338], [7.597, 5.16, 8.625], [9.299, 0.56, 3.562], [9.705, 9.334, 9.738], [6.059, 6.177, 0.947], [3.662, 6.904, 6.757]], "Si": [[4.415, 2.467, 0.902], [6.772, 4.78, 7.245], [2.982, 0.834, 8.699], [9.88, 8.125, 8.695], [6.349, 5.672, 4.527], [6.167, 2.677, 5.311], [3.666, 5.589, 7.781], [0.011, 1.395, 4.727], [3.382, 9.573, 1.414], [7.041, 9.213, 8.063], [7.362, 1.469, 0.309], [8.869, 2.663, 6.445], [8.388, 7.08, 6.386], [4.762, 0.393, 6.243], [9.834, 3.309, 1.1], [8.212, 7.606, 3.482]], "Ti": [[4.176, 6.468, 1.28], [1.555, 6.124, 5.918]]}}, "run_times": ["a learned potential's quench at 7 K/ps in LAMMPS, 4 melts to a run, 4 runs (399 to 401 atoms): 4,492 to 4,605 s each on 4 vCPUs (AMD EPYC).", "a learned potential's quench of 6 small cells in LAMMPS (83 atoms): 228 s on 4 vCPUs (AMD EPYC).", "r²SCAN relaxation, 6 runs (77 to 83 atoms): 37 to 129 s each on 16 vCPUs (Intel Xeon).", "r²SCAN single point, 6 runs (77 to 83 atoms): 8 to 28 s each on 16 vCPUs (Intel Xeon).", "HSE06 single point, 6 runs (77 to 83 atoms): 22 to 36 s each on 16 vCPUs (Intel Xeon)."]}